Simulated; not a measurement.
{"formula": "NbTe2", "space_group": "P6_3/mmc", "property": "magnetic ground state among collinear orders", "method": {"name": "r²SCAN+rVV10", "program": "dft", "known_error": "On metals with no moment on V to Ni or in an f shell in our tests, it told rightly whether a magnet has a net moment or is an antiferromagnet in 4 of 7, gave moments to 7 of 18 that have no magnetic order, and made weak magnets' moments several times too large. Its competing phases and elements may have used one too. Put on one zero, their energies agreed within 0.13 meV per atom in nine of ten, but about one magnetic run in fifty ended in another state."}, "notes": ["The moments are spins alone, and a site's is that within a sphere whose radius is about 0.4 of its atom's shortest bond.", "The values with spin–orbit coupling rest on a further run, with no atom moved and the spins started along c. All the others leave it out.", "r²SCAN+rVV10 can give a metal moments that are too large, or that the real one lacks, and can choose the wrong order."], "caution": "Some of these results are doubtful; see the notes after them.", "values": {"magnetic_order": "antiferromagnetic", "kind_of_order_is_decided_in_this_method": false, "net_moment_μB_per_formula_unit": 0.0, "site_moments_μB": {"Nb": [0.59, -0.59]}, "with_spin_orbit": {"sizes_of_spin_moments_μB": {"Nb": 0.52}}, "without_it_on_the_same_k_points": {"sizes_of_spin_moments_μB": {"Nb": 0.56}}, "list_of_orders": [{"order": "the ground state's order (spins opposed in none of the Nb–Nb pairs at 3.72 Å and all at 6.89 Å)", "energy_meV_per_magnetic_atom": -1.0}, {"order": "spins opposed in none of the Nb–Nb pairs at 3.72 Å and half at 6.89 Å", "energy_meV_per_magnetic_atom": -0.9}, {"order": "parallel spins", "energy_meV_per_magnetic_atom": 0}, {"order": "spins opposed in 1/3 of the Nb–Nb pairs at 3.72 Å and half at 6.89 Å (0.2 to 0.6 μB on Nb)", "energy_meV_per_magnetic_atom": 3.6}]}, "structure": {"cell": {"a": 3.712, "c": 13.801}, "sites": [["Nb", "2b", 0, 0, 0.25], ["Te", "4f", "1/3", "2/3", 0.1185]], "relaxed_in": "r²SCAN+rVV10", "starting_structure": "a guess, made by putting other elements into a known structure and scaling its cell"}, "ground_state": {"method": "r²SCAN+rVV10", "program": "dft", "energy_above_hull_meV_per_atom": 0}, "notes_on_the_results": {"notes": ["By their coarse meshes of k-points, the list's energies can be several meV off.", "The magnetic order is undecided, since the lowest states are too close to rank with confidence. One of them has a net moment of 0.8 μB per formula unit, and the values are for another. Spins are parallel out to 6.43 Å, and opposed in all of the Nb–Nb pairs at 6.90 Å and in none at 7.42 Å. The spins form alternating (001) layers, 6.9 Å apart.", "This is the lowest state found from ten collinear starts. The list's distances and energies, per Nb, are from rougher runs with fewer k-points, on the structure relaxed from parallel spins. With the two compared states relaxed and with the full k-points, this state lies 0.8 meV per Nb below parallel spins. The list leaves out the state without moments, which lies at +37."]}}